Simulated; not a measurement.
{"formula": "LaPt4Sn2", "space_group": "I4/mcm", "property": "plasma frequency and Fermi velocity", "method": {"name": "r²SCAN", "program": "The DFT code and BoltzTraP2 26.3.1", "known_error": "In our tests on 28 metals, its plasma frequencies missed the measured ones by 13% in the median and were mostly too high, most of all in the magnets Fe and FeSn, at 1.7 and 2.6 times the measured."}, "notes": ["BoltzTraP2 interpolated the bands from 480 irreducible k-points. The sums over the Fermi surface are at 300 K, without spin–orbit coupling. The plasma frequency is Drude's, unscreened. All electrons are taken to have one mean free path λ, which isn't calculated. Correlations that make electrons heavier are left out."], "structure": {"cell": {"a": 7.921, "c": 9.059}, "sites": [["La", "4a", 0, 0, 0.25], ["Pt", "16l", 0.1424, 0.6424, 0.158], ["Sn", "8h", 0.3433, 0.8433, 0]], "relaxed_in": "r²SCAN", "starting_structure": "a guess, made by putting other elements into another crystal's structure, and relaxing or resizing it with learned potentials"}, "values": {"plasma_frequency_eV": 3.85, "rms_fermi_velocity_1e5_m_per_s": 6.17, "resistivity_times_mean_free_path_1e-16_ohm_m2": 21.3, "lowest_plasma_frequency_eV": 3.56, "highest_plasma_frequency_eV": 4.36, "resistivity_times_mean_free_path_along_best_axis_1e-16_ohm_m2": 15.9, "resistivity_times_mean_free_path_along_worst_axis_1e-16_ohm_m2": 25.7}, "ground_state": {"method": "r²SCAN", "program": "dft", "energy_above_hull_meV_per_atom": 97, "magnetic_order": "none"}, "notes_on_the_results": {"notes": ["The plasma frequency is 3.56 eV in the ab plane and 4.36 along c, with a root mean square of 3.85. On their own k-mesh, these sums have 0.30 states per eV and atom at the Fermi level.", "The resistivity times λ is 25.7 × 10⁻¹⁶ Ω m² in the ab plane and 15.9 along c, with a harmonic mean of 21.3."]}, "run_times": {"this_property": ["r²SCAN single point with band energies, 7 runs (14 atoms, 192 k-points): from 12 s (bands at 40 k-points) to 59 s (bands at 320 k-points) on 16 vCPUs, summing to 3.6 min.", "BoltzTraP2, band interpolation and Boltzmann transport, 4 runs (14 atoms, 6 bands): from 3 s (183 irreducible k-points) to 5 s (480 irreducible k-points) on 4 vCPUs (AMD EPYC), summing to 16 s.", "Together these used 59 vCPU-minutes."]}}